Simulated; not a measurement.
{"property": "how strain changes a point defect's energies", "host": "fluorite-type CaF2", "formula": "CaF2", "defect": "a vacancy of F paired with a vacancy of F", "symbol": "v_F–v_F", "method": "Plane-wave PAW DFT, in a supercell of 120 sites with one k-point away from Γ, Gaussian smearing of 0.01 eV and no symmetry, at 0 K and without vibrations, dispersion or spin–orbit coupling. Each charge starts from its own lowest site, structure and spin, which a search of many sites, rebonded shapes and random moves had found in r²SCAN and HSE06, without strain and with an older build. HSE06 relaxed the atoms to 0.005 eV/Å without strain, and to 0.01 at each strain of the series. DD-r²SCAN and r²SCAN each moved the atoms again, without strain. Each method has its own lattice and elastic constants, and its cutoff's middle is 510 eV in HSE06, 570 eV in DD-r²SCAN and 570 eV in r²SCAN. DD-r²SCAN is a dielectric-dependent global hybrid on r²SCAN, whose 45.6% of exact exchange is the inverse of r²SCAN's optical permittivity. G₀W₀ gives only the slope of the host's gap, on r²SCAN's orbitals and lattice and among 4×4×4 k-points. Each relaxed cell was searched for lower electronic states, with an open shell's net spin held. A strained one starts from the unstrained structure and magnetic order, so another form may come lower under strain. Dipoles come from the stress less the perfect supercell's, averaged over the defect's own symmetry. Charged formation energies have Kumagai and Oba's correction, with r²SCAN's static permittivity and its slope in the strain. Their dipoles take the band edge's own slope, in place of the program's estimated offset.", "known_error": "Against measurements, and as a share of their mean size, HSE06 missed the volumes of 12 dopants in Si, Ge, GaAs and diamond by 20% on average, the pressure shifts of 16 levels in Si, Ge, GaAs and InP by 19%, and the traceless dipoles of 6 defects in Si and diamond by 26%, with every clear sign right. Most of those levels' shifts are largely the band's own. No other host was checked, and so no oxide or nitride.", "definitions": "Strain and stress are positive in tension. The conventional cell's a lies along x and its b in the plane of x and y, and tensors are listed as xx, yy, zz, yz, xz and xy. The elastic dipole is minus the formation energy's slope in the strain, with the atoms' chemical potentials fixed. The relaxation volume is that energy's slope in the pressure, where 1 Å³ is 6.24 meV/GPa. It's the crystal's change of volume at a fixed number of sites. An atom's listed neighbours are only its nearest, and may leave out bonds that are over about a tenth longer. So these volumes and the series leave out the new site that a vacancy's atom may take elsewhere, which its formation volume and enthalpy would include. A charged defect's values depend on where its electrons go, and have the Fermi level tied to the valence band's top unless they name the conduction band. Where a strain splits either edge, dipoles and slopes take its mean, while the series takes the highest valence state and the lowest conduction one. Under biaxial strain the crystal is a film on the named plane with a free face, and under uniaxial stress a bar along the named direction with free sides, both by linear elasticity. Slopes are for the printed orientation under each equivalent plane or direction. The series takes at each sign the one that lowers the energy most, as if the defect could turn. Each charge is oriented and turned by itself, so the difference of two charges' printed slopes needn't be a level's.", "notes": ["By the search it can also take the charge +2, at which it wasn't strained.", "All the methods share a supercell and k-point that needn't have the host's symmetry. Where an unpaired electron has nearly equal orbitals to choose from, that can pick one or turn the dipole.", "In HSE06 the program doubted the state or energy of the charge 0 (replaced_spins).", "In HSE06 the search for lower electronic states lowered the charge 0 by 0.04 eV, and the values are for that lower state."], "host_crystal": {"space_group": "Fm-3m", "a_b_c_Å": {"HSE06": [5.468, 5.468, 5.468], "DD-r²SCAN": [5.404, 5.404, 5.404], "r²SCAN": [5.438, 5.438, 5.438]}, "volume_per_atom_Å3": {"HSE06": 13.62, "DD-r²SCAN": 13.15, "r²SCAN": 13.4}, "bulk_modulus_GPa": {"HSE06": 83, "DD-r²SCAN": 95, "r²SCAN": 89}, "elastic_constants_in_HSE06_GPa": {"C11": 165, "C12": 43, "C44": 32}, "band_gap_eV": {"HSE06": 9.34, "DD-r²SCAN": 12.89, "r²SCAN": 8.03}, "gap_under_pressure_meV_per_GPa": {"HSE06": 76.0, "DD-r²SCAN": 70.9, "r²SCAN": 67.1, "G₀W₀": 65.9}, "dipole_to_add_per_unit_charge_for_the_conduction_band_in_HSE06_eV": [6.3, 6.3, 6.3, 0.0, 0.0, 0.0]}, "states": [{"charge": 1, "net_spin_μB": 1, "structure_in_HSE06": {"point_group_within_0.04_Å": "2/m", "in_words": "A site of F, which in the perfect crystal has 4 neighbours at a mean 2.37 Å, is empty, with 4 Ca at 2.48 to 2.50 Å from its middle. A second has the same distances. The largest moments, in μB, are 0.26 on Ca and 0.26 on Ca.", "nearest_atoms_Å": ["Ca 1.44 -2.78 1.44", "Ca -1.44 2.78 -1.44", "Ca -1.45 -2.80 -1.45", "Ca 1.48 0.00 -1.48", "Ca -1.48 0.00 1.48", "Ca 1.45 2.80 1.45"]}, "elastic_dipole_eV": {"HSE06": [0.9, 0.8, 0.9, 0.0, 0.2, 0.0], "DD-r²SCAN": [1.3, 1.0, 1.3, 0.0, 0.3, 0.0], "r²SCAN": [1.0, 0.9, 1.0, 0.0, 0.2, 0.0]}, "relaxation_volume_Å3": {"HSE06": 1.6, "DD-r²SCAN": 2.1, "r²SCAN": 1.8}, "relaxation_volume_with_the_Fermi_level_at_the_conduction_band_Å3": {"HSE06": 13.8, "DD-r²SCAN": 13.4, "r²SCAN": 12.6}, "slopes_of_the_formation_energy": {"meV_per_%_of_biaxial_strain": {"(0 0 1), (1 0 0)": {"HSE06": -12, "DD-r²SCAN": -15, "r²SCAN": -14}, "(0 1 0)": {"HSE06": -13, "DD-r²SCAN": -21, "r²SCAN": -16}}, "meV_per_%_of_strain_under_uniaxial_stress": {"[1 1 0], [1 -1 0], [0 1 1], [0 1 -1]": {"HSE06": -3, "DD-r²SCAN": -4, "r²SCAN": -4}, "[1 0 -1]": {"HSE06": 0, "DD-r²SCAN": -2, "r²SCAN": -1}, "[1 0 1]": {"HSE06": -7, "DD-r²SCAN": -10, "r²SCAN": -8}}}}, {"charge": 0, "net_spin_μB": 0, "structure_in_HSE06": {"point_group_within_0.1_Å": "mmm", "in_words": "A site of F, which in the perfect crystal has 4 neighbours at a mean 2.37 Å, is empty, with 4 Ca at 2.39 to 2.43 Å from its middle. A second has the same distances. The largest moments, in μB, are 0.11 on Ca, -0.11 on Ca, -0.11 on Ca and 0.11 on Ca.", "nearest_atoms_Å": ["Ca 2.72 1.39 -1.39", "Ca -2.72 -1.39 1.39", "Ca -2.72 1.39 -1.39", "Ca 2.72 -1.39 1.39", "Ca 0.00 -1.42 -1.42", "Ca 0.00 1.42 1.42"]}, "elastic_dipole_eV": {"HSE06": [0.0, 2.1, 2.1, 0.6, 0.0, 0.0], "DD-r²SCAN": [0.4, 2.4, 2.4, 0.6, 0.0, 0.0], "r²SCAN": [0.3, 2.0, 2.0, 0.7, 0.0, 0.0]}, "relaxation_volume_Å3": {"HSE06": 2.7, "DD-r²SCAN": 2.9, "r²SCAN": 2.6}, "slopes_of_the_formation_energy": {"meV_per_%_of_biaxial_strain": {"(0 0 1), (0 1 0)": {"HSE06": -11, "DD-r²SCAN": -14, "r²SCAN": -11}, "(1 0 0)": {"HSE06": -42, "DD-r²SCAN": -46, "r²SCAN": -39}}, "meV_per_%_of_strain_under_uniaxial_stress": {"[1 1 0], [1 -1 0], [1 0 -1], [1 0 1], [0 1 -1]": {"HSE06": -3, "DD-r²SCAN": -4, "r²SCAN": -3}, "[0 1 1]": {"HSE06": -19, "DD-r²SCAN": -22, "r²SCAN": -20}}}}, {"charge": -1, "net_spin_μB": 1, "structure_in_HSE06": {"point_group_within_0.04_Å": "mmm", "in_words": "A site of F, which in the perfect crystal has 4 neighbours at a mean 2.37 Å, is empty, with 4 Ca at 2.32 to 2.36 Å from its middle. A second has the same distances. The largest moments, in μB, are 0.14 on Ca, 0.14 on Ca, 0.14 on Ca and 0.14 on Ca.", "nearest_atoms_Å": ["Ca 1.34 -1.34 2.69", "Ca 1.35 -1.34 -2.69", "Ca -1.35 1.34 2.69", "Ca -1.34 1.34 -2.69", "Ca -1.36 -1.36 0.00", "Ca 1.36 1.36 0.00"]}, "elastic_dipole_eV": {"HSE06": [5.3, 5.3, 4.4, 0.0, 0.0, 0.6], "DD-r²SCAN": [5.8, 5.8, 4.9, 0.0, 0.0, 0.8], "r²SCAN": [5.1, 5.1, 4.4, 0.0, 0.0, 0.8]}, "relaxation_volume_Å3": {"HSE06": 9.6, "DD-r²SCAN": 9.3, "r²SCAN": 8.8}, "relaxation_volume_with_the_Fermi_level_at_the_conduction_band_Å3": {"HSE06": -2.6, "DD-r²SCAN": -2.1, "r²SCAN": -2.0}, "slopes_of_the_formation_energy": {"meV_per_%_of_biaxial_strain": {"(0 0 1)": {"HSE06": -83, "DD-r²SCAN": -88, "r²SCAN": -78}, "(0 1 0), (1 0 0)": {"HSE06": -70, "DD-r²SCAN": -74, "r²SCAN": -67}}, "meV_per_%_of_strain_under_uniaxial_stress": {"[1 1 0]": {"HSE06": -30, "DD-r²SCAN": -36, "r²SCAN": -32}, "[1 -1 0]": {"HSE06": -12, "DD-r²SCAN": -13, "r²SCAN": -9}, "[1 0 -1], [0 1 1], [1 0 1], [0 1 -1]": {"HSE06": -18, "DD-r²SCAN": -21, "r²SCAN": -18}}}}], "levels": [{"transition": "(+1/0)", "above_the_valence_band_eV": {"HSE06": 7.41, "DD-r²SCAN": 9.79, "r²SCAN": 6.31}, "growth_of_its_distance_from_the_valence_band_meV_per_GPa": {"HSE06": 7, "DD-r²SCAN": 5, "r²SCAN": 5}, "growth_of_its_distance_from_the_conduction_band_meV_per_GPa": {"HSE06": 69, "DD-r²SCAN": 66, "r²SCAN": 62}}, {"transition": "(0/-1)", "above_the_valence_band_eV": {"HSE06": 8.55, "DD-r²SCAN": 11.11, "r²SCAN": 7.49}, "growth_of_its_distance_from_the_valence_band_meV_per_GPa": {"HSE06": 43, "DD-r²SCAN": 40, "r²SCAN": 39}, "growth_of_its_distance_from_the_conduction_band_meV_per_GPa": {"HSE06": 33, "DD-r²SCAN": 31, "r²SCAN": 28}}], "agreement_of_the_methods": "Each of the defect's volumes and slopes has 3 methods. Of the 20 that aren't close to zero, they agree on every sign, and their range is a median 14% of the largest size. They agree on the order of the charges' volumes.", "series_in_HSE06": {"hydrostatic_pressure": {"volume_change_%": [-1.5, 0.0, 1.5], "pressure_GPa": [1.3, 0.0, -1.21], "band_gap_eV": [9.437, 9.341, 9.246], "charge_+1": {"change_in_formation_energy_meV": [9, 0, -14], "the_same_at_the_conduction_band_meV": [105, 0, -108], "mean_distance_from_an_empty_site_of_F_to_its_neighbours_Å": [2.475, 2.494, 2.511]}, "charge_0": {"change_in_formation_energy_meV": [19, 0, -24], "mean_distance_from_an_empty_site_of_F_to_its_neighbours_Å": [2.393, 2.411, 2.429]}, "charge_-1": {"change_in_formation_energy_meV": [72, 0, -77], "mean_distance_from_an_empty_site_of_F_to_its_neighbours_Å": [2.321, 2.338, 2.357]}, "(+1/0)_above_the_valence_band_eV": [7.424, 7.415, 7.405], "(0/-1)_above_the_valence_band_eV": [8.601, 8.548, 8.495]}, "biaxial_strain_on_(0 0 1)_unless_another_is_named": {"strain_%": [-2.0, -1.0, 0.0, 1.0, 2.0], "stress_GPa": [-3.94, -1.91, 0.0, 1.8, 3.49], "volume_change_per_unit_strain": 1.48, "band_gap_eV": [9.45, 9.402, 9.341, 9.188, 9.03], "rise_of_the_valence_top_beyond_its_mean_slope_meV": [63, 29, 0, 56, 113], "charge_+1": {"plane": ["(0 0 1)", "(0 0 1)", null, "(0 1 0)", "(0 1 0)"], "change_in_formation_energy_meV": [54, 32, 0, 35, 56], "the_same_at_the_conduction_band_meV": [163, 93, 0, -118, -254], "mean_distance_from_an_empty_site_of_F_to_its_neighbours_Å": [2.461, 2.476, 2.494, 2.512, 2.531]}, "charge_0": {"plane": ["(0 0 1)", "(0 0 1)", null, "(1 0 0)", "(1 0 0)"], "change_in_formation_energy_meV": [-5, 4, 0, -49, -112], "mean_distance_from_an_empty_site_of_F_to_its_neighbours_Å": [2.376, 2.393, 2.411, 2.43, 2.449]}, "charge_-1": {"plane": ["(0 1 0)", "(0 1 0)", null, "(0 0 1)", "(0 0 1)"], "change_in_formation_energy_meV": [53, 33, 0, -143, -299], "mean_distance_from_an_empty_site_of_F_to_its_neighbours_Å": [2.304, 2.321, 2.338, 2.357, 2.375]}, "(+1/0)_above_the_valence_band_eV": [7.356, 7.387, 7.415, 7.331, 7.247], "(0/-1)_above_the_valence_band_eV": [8.606, 8.577, 8.548, 8.454, 8.36]}, "uniaxial_stress_along_[1 1 0]_unless_another_is_named": {"strain_%": [-1.0, 0.0, 1.0], "stress_GPa": [-0.98, 0.0, 0.94], "volume_change_per_unit_strain": 0.38, "band_gap_eV": [9.358, 9.341, 9.302], "rise_of_the_valence_top_beyond_its_mean_slope_meV": [7, 0, 14], "charge_+1": {"direction": ["[1 0 -1]", null, "[1 0 1]"], "change_in_formation_energy_meV": [6, 0, 6], "the_same_at_the_conduction_band_meV": [23, 0, -33], "mean_distance_from_an_empty_site_of_F_to_its_neighbours_Å": [2.487, 2.494, 2.497]}, "charge_0": {"direction": ["[1 1 0]", null, "[0 1 1]"], "change_in_formation_energy_meV": [2, 0, -20], "mean_distance_from_an_empty_site_of_F_to_its_neighbours_Å": [2.405, 2.411, 2.417]}, "charge_-1": {"direction": ["[1 -1 0]", null, "[1 1 0]"], "change_in_formation_energy_meV": [4, 0, -44], "mean_distance_from_an_empty_site_of_F_to_its_neighbours_Å": [2.335, 2.338, 2.341]}, "(+1/0)_above_the_valence_band_eV": [7.411, 7.415, 7.389], "(0/-1)_above_the_valence_band_eV": [8.55, 8.548, 8.524]}}, "run_times": ["HSE06 relaxation and search for lower states of the perfect supercell, in the DFT code (120 atoms): 22 s on one H200.", "HSE06 relaxation and search for lower states, in the DFT code, 3 runs (118 atoms): 1,917 to 6,104 s each on 8 vCPUs (AMD EPYC 9755).", "HSE06 relaxations and searches for lower states under strain of the perfect supercell, in the DFT code, 8 runs (120 atoms): 34 to 66 s each on one H200.", "HSE06 relaxations and searches for lower states under strain of the perfect supercell, in the DFT code (120 atoms): 7,676 s on 8 vCPUs (Intel Xeon).", "HSE06 relaxations and searches for lower states under strain, in the DFT code, 3 runs (118 atoms): 6,857 to 17,933 s each on 8 vCPUs (Intel Xeon).", "DD-r²SCAN relaxation and search for lower states of the perfect supercell, in the DFT code (120 atoms): 37 s on one H200.", "DD-r²SCAN relaxation and search for lower states, in the DFT code, 3 runs (118 atoms): 34 to 55 s each on one H100.", "r²SCAN relaxation and search for lower states of the perfect supercell, in the DFT code (120 atoms): 142 s on 8 vCPUs (AMD EPYC).", "r²SCAN relaxation and search for lower states, in the DFT code, 3 runs (118 atoms): 258 to 563 s each on 8 vCPUs (Intel Xeon)."]}